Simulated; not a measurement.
{"property": "how strain changes a point defect's energies", "host": "monoclinic ZrO2", "formula": "ZrO2", "defect": "Ru on a site of Zr", "symbol": "Ru_Zr", "method": "Plane-wave PAW DFT, in a supercell of 144 sites with one k-point away from Γ, Gaussian smearing of 0.01 eV and no symmetry, at 0 K and without vibrations, dispersion or spin–orbit coupling. Each charge starts from its own lowest site, structure and spin, which a search of many sites, rebonded shapes and random moves had found in r²SCAN and HSE06, without strain. HSE06 relaxed the atoms to 0.005 eV/Å without strain, and to 0.01 at each strain of the series. DD-r²SCAN and r²SCAN each moved the atoms again, without strain. Each method has its own lattice and elastic constants, and its cutoff's middle is 510 eV in HSE06, 570 eV in DD-r²SCAN and 570 eV in r²SCAN. DD-r²SCAN is a dielectric-dependent global hybrid on r²SCAN, whose 20.6% of exact exchange is the inverse of r²SCAN's optical permittivity. Each relaxed cell was searched for lower electronic states, with an open shell's net spin held. A strained one starts from the unstrained structure and magnetic order, so another form may come lower under strain. Dipoles come from the stress less the perfect supercell's, averaged over the defect's own symmetry. Charged formation energies have Kumagai and Oba's correction, with r²SCAN's static permittivity and its slope in the strain. Their dipoles take the band edge's own slope, in place of the program's estimated offset.", "known_error": "Against measurements, and as a share of their mean size, HSE06 missed the volumes of 12 dopants in Si, Ge, GaAs and diamond by 20% on average, the pressure shifts of 16 levels in Si, Ge, GaAs and InP by 19%, and the traceless dipoles of 6 defects in Si and diamond by 26%, with every clear sign right. Most of those levels' shifts are largely the band's own. No other host was checked, and so no oxide or nitride.", "definitions": "Strain and stress are positive in tension. The conventional cell's a lies along x and its b in the plane of x and y, and tensors are listed as xx, yy, zz, yz, xz and xy. The elastic dipole is minus the formation energy's slope in the strain, with the atoms' chemical potentials fixed. The relaxation volume is that energy's slope in the pressure, where 1 Å³ is 6.24 meV/GPa. It's the crystal's change of volume at a fixed number of sites. An atom's listed neighbours are only its nearest, and may leave out bonds that are over about a tenth longer. A charged defect's values depend on where its electrons go, and have the Fermi level tied to the valence band's top unless they name the conduction band. Where a strain splits either edge, dipoles and slopes take its mean, while the series takes the highest valence state and the lowest conduction one. Under biaxial strain the crystal is a film on the named plane with a free face, and under uniaxial stress a bar along the named direction with free sides, both by linear elasticity. The values hold only for the printed form and its copies under the host's symmetry. Any form on an unlike site or along an unlike bond wasn't strained, though it can lie close in energy and have slopes of the other sign.", "notes": ["By the search it can also take the charge -4, -2 and +2, at which it wasn't strained.", "All the methods share a supercell and k-point that needn't have the host's symmetry. Where an unpaired electron has nearly equal orbitals to choose from, that can pick one or turn the dipole."], "host_crystal": {"space_group": "P2_1/c", "a_b_c_Å": {"HSE06": [5.15, 5.197, 5.323], "DD-r²SCAN": [5.135, 5.199, 5.305], "r²SCAN": [5.153, 5.225, 5.33]}, "β_in_HSE06_degrees": 99.6, "volume_per_atom_Å3": {"HSE06": 11.71, "DD-r²SCAN": 11.65, "r²SCAN": 11.8}, "bulk_modulus_GPa": {"HSE06": 203, "DD-r²SCAN": 185, "r²SCAN": 176}, "elastic_constants_in_HSE06_GPa": {"C11": 344, "C12": 177, "C13": 107, "C15": 45, "C22": 393, "C23": 170, "C25": -6, "C33": 293, "C35": 1, "C44": 87, "C46": -10, "C55": 92, "C66": 130}, "band_gap_eV": {"HSE06": 5.3, "DD-r²SCAN": 6.02, "r²SCAN": 4.15}, "gap_under_pressure_meV_per_GPa": {"HSE06": -3.6, "DD-r²SCAN": 1.9, "r²SCAN": 0.8}, "dipole_to_add_per_unit_charge_for_the_conduction_band_in_HSE06_eV": [0.1, 3.7, -3.5, 0.0, -2.1, 0.0]}, "states": [{"charge": 1, "net_spin_μB": 3, "structure_in_HSE06": {"point_group_within_0.04_Å": "1", "in_words": "One Ru has 6 O at 1.87 to 2.06 Å, and lies 0.26 Å from a site of Zr, which in the perfect crystal has 7 neighbours at a mean 2.15 Å. The host's other largest moves are O by 0.32 Å. The largest moments, in μB, are 2.10 on Ru, 0.21 on O, 0.20 on O and 0.10 on O.", "nearest_atoms_Å": ["Ru 0.00 0.00 0.00", "O -1.56 1.03 -0.10", "O -0.94 -1.39 0.89", "O -0.66 -0.73 -1.66", "O 0.74 1.16 1.51", "O 1.11 1.41 -1.01", "O 1.57 -1.14 -0.66", "O 1.39 -1.33 2.07"]}, "Bader_charges_and_volumes_in_HSE06": "Ru +2.23 e and 9.9 Å³; the perfect host's O -1.36 e and 12.7 Å³; the perfect host's Zr +2.73 e and 9.8 Å³", "elastic_dipole_eV": {"HSE06": [-6.2, -7.8, 1.9, -1.6, 3.1, -6.5], "DD-r²SCAN": [-6.7, -8.3, 0.9, -1.6, 3.0, -6.6], "r²SCAN": [-6.0, -7.2, 0.9, -1.5, 2.7, -6.2]}, "relaxation_volume_Å3": {"HSE06": -2.5, "DD-r²SCAN": -2.8, "r²SCAN": -2.7}, "relaxation_volume_with_the_Fermi_level_at_the_conduction_band_Å3": {"HSE06": -3.1, "DD-r²SCAN": -2.5, "r²SCAN": -2.5}, "slopes_of_the_formation_energy": {"meV_per_%_of_biaxial_strain": {"(0 0 1)": {"HSE06": 171, "DD-r²SCAN": 170, "r²SCAN": 151}}, "meV_per_%_of_strain_under_uniaxial_stress": {"[1 0 0]": {"HSE06": 49, "DD-r²SCAN": 48, "r²SCAN": 44}}}}, {"charge": 0, "net_spin_μB": 2, "structure_in_HSE06": {"point_group_within_0.04_Å": "1", "in_words": "One Ru has 6 O at 1.89 to 2.17 Å, and lies 0.26 Å from a site of Zr, which in the perfect crystal has 7 neighbours at a mean 2.15 Å. The largest moments, in μB, are 1.55 on Ru and 0.15 on O.", "nearest_atoms_Å": ["Ru 0.00 0.00 0.00", "O -1.57 1.04 -0.09", "O -0.72 -0.79 -1.66", "O -1.00 -1.49 0.91", "O 1.13 1.44 -1.00", "O 1.57 -1.15 -0.69", "O 0.73 1.27 1.59"]}, "Bader_charges_and_volumes_in_HSE06": "Ru +1.96 e and 11.0 Å³", "elastic_dipole_eV": {"HSE06": [-3.8, -7.5, -0.9, -0.4, 2.3, -4.4], "DD-r²SCAN": [-3.5, -7.8, -0.2, -0.4, 2.0, -4.5], "r²SCAN": [-3.2, -7.2, -0.5, -0.3, 1.7, -4.3]}, "relaxation_volume_Å3": {"HSE06": -2.6, "DD-r²SCAN": -1.9, "r²SCAN": -2.1}, "slopes_of_the_formation_energy": {"meV_per_%_of_biaxial_strain": {"(0 0 1)": {"HSE06": 114, "DD-r²SCAN": 118, "r²SCAN": 105}}, "meV_per_%_of_strain_under_uniaxial_stress": {"[1 0 0]": {"HSE06": 18, "DD-r²SCAN": 11, "r²SCAN": 11}}}}, {"charge": -1, "net_spin_μB": 1, "structure_in_HSE06": {"point_group_within_0.04_Å": "1", "in_words": "One Ru has 6 O at 1.99 to 2.22 Å, and lies 0.23 Å from a site of Zr, which in the perfect crystal has 7 neighbours at a mean 2.15 Å. The largest moments, in μB, are 0.85 on Ru.", "nearest_atoms_Å": ["Ru 0.00 0.00 0.00", "O -1.69 1.04 -0.10", "O -0.74 -0.79 -1.68", "O -1.10 -1.53 0.93", "O 1.13 1.48 -1.02", "O 1.64 -1.18 -0.77", "O 0.71 1.33 1.62"]}, "Bader_charges_and_volumes_in_HSE06": "Ru +1.62 e and 12.3 Å³", "elastic_dipole_eV": {"HSE06": [1.5, -5.6, -2.5, -0.1, 0.8, -2.9], "DD-r²SCAN": [2.7, -5.9, -0.3, -0.1, 0.4, -2.8], "r²SCAN": [2.3, -5.6, -0.6, 0.0, 0.3, -2.7]}, "relaxation_volume_Å3": {"HSE06": -1.1, "DD-r²SCAN": 0.7, "r²SCAN": 0.5}, "relaxation_volume_with_the_Fermi_level_at_the_conduction_band_Å3": {"HSE06": -0.6, "DD-r²SCAN": 0.4, "r²SCAN": 0.4}, "slopes_of_the_formation_energy": {"meV_per_%_of_biaxial_strain": {"(0 0 1)": {"HSE06": 20, "DD-r²SCAN": 30, "r²SCAN": 28}}, "meV_per_%_of_strain_under_uniaxial_stress": {"[1 0 0]": {"HSE06": -37, "DD-r²SCAN": -51, "r²SCAN": -46}}}}], "levels": [{"transition": "(+1/0)", "above_the_valence_band_eV": {"HSE06": 1.9, "DD-r²SCAN": 2.28, "r²SCAN": 1.49}, "growth_of_its_distance_from_the_valence_band_meV_per_GPa": {"HSE06": -1, "DD-r²SCAN": 6, "r²SCAN": 4}, "growth_of_its_distance_from_the_conduction_band_meV_per_GPa": {"HSE06": -3, "DD-r²SCAN": -4, "r²SCAN": -3}}, {"transition": "(0/-1)", "above_the_valence_band_eV": {"HSE06": 2.77, "DD-r²SCAN": 3.17, "r²SCAN": 2.25}, "growth_of_its_distance_from_the_valence_band_meV_per_GPa": {"HSE06": 9, "DD-r²SCAN": 17, "r²SCAN": 16}, "growth_of_its_distance_from_the_conduction_band_meV_per_GPa": {"HSE06": -13, "DD-r²SCAN": -15, "r²SCAN": -15}}], "agreement_of_the_methods": "Each of the defect's volumes and slopes has 3 methods. Of the 13 that aren't close to zero, they differ on the sign of 2 (the volume of the charge -1 and the shift of (+1/0) from the valence band), and their range is a median 26% of the largest size. They differ on the order of the charges' volumes.", "series_in_HSE06": {"hydrostatic_pressure": {"volume_change_%": [-1.5, 0.0, 1.5], "pressure_GPa": [2.91, 0.0, -3.05], "band_gap_eV": [5.294, 5.296, 5.311], "charge_+1": {"change_in_formation_energy_meV": [-52, 0, 36], "the_same_at_the_conduction_band_meV": [-54, 0, 51], "mean_distance_from_Ru_to_its_6_nearest_O_Å": [1.969, 1.973, 1.976]}, "charge_0": {"change_in_formation_energy_meV": [-46, 0, 50], "mean_distance_from_Ru_to_its_5_nearest_O_Å": [1.999, 2.004, 2.01]}, "charge_-1": {"change_in_formation_energy_meV": [-6, 0, 31], "mean_distance_from_Ru_to_its_6_nearest_O_Å": [2.089, 2.097, 2.106]}, "(+1/0)_above_the_valence_band_eV": [1.908, 1.902, 1.916], "(0/-1)_above_the_valence_band_eV": [2.81, 2.771, 2.751]}, "biaxial_strain_on_(0 0 1)": {"strain_%": [-2.0, -1.0, 0.0, 1.0, 2.0], "stress_GPa": [-8.19, -4.09, 0.0, 3.97, 7.74], "volume_change_per_unit_strain": 1.05, "band_gap_eV": [5.553, 5.396, 5.296, 5.226, 5.17], "rise_of_the_valence_top_beyond_its_mean_slope_meV": [-42, -12, 0, -10, -36], "charge_+1": {"change_in_formation_energy_meV": [-407, -190, 0, 151, 267], "the_same_at_the_conduction_band_meV": [-151, -90, 0, 81, 141], "mean_distance_from_Ru_to_its_6_nearest_O_Å": [1.956, 1.964, 1.973, 1.98, 1.987]}, "charge_0": {"change_in_formation_energy_meV": [-246, -120, 0, 106, 199], "mean_distance_from_Ru_to_its_5_nearest_O_Å": [1.988, 1.996, 2.004, 2.012, 2.019]}, "charge_-1": {"change_in_formation_energy_meV": [-24, -17, 0, 23, 48], "mean_distance_from_Ru_to_its_6_nearest_O_Å": [2.073, 2.085, 2.097, 2.109, 2.12]}, "(+1/0)_above_the_valence_band_eV": [2.063, 1.972, 1.902, 1.857, 1.834], "(0/-1)_above_the_valence_band_eV": [2.993, 2.874, 2.771, 2.687, 2.62]}, "uniaxial_stress_along_[1 0 0]": {"strain_%": [-1.0, 0.0, 1.0], "stress_GPa": [-2.3, 0.0, 2.43], "volume_change_per_unit_strain": 0.47, "band_gap_eV": [5.296, 5.296, 5.285], "charge_+1": {"change_in_formation_energy_meV": [-48, 0, 47], "the_same_at_the_conduction_band_meV": [-48, 0, 36], "mean_distance_from_Ru_to_its_6_nearest_O_Å": [1.971, 1.973, 1.974]}, "charge_0": {"change_in_formation_energy_meV": [-16, 0, 20], "mean_distance_from_Ru_to_its_5_nearest_O_Å": [2.001, 2.004, 2.006]}, "charge_-1": {"change_in_formation_energy_meV": [38, 0, -34], "mean_distance_from_Ru_to_its_6_nearest_O_Å": [2.095, 2.097, 2.1]}, "(+1/0)_above_the_valence_band_eV": [1.933, 1.902, 1.875], "(0/-1)_above_the_valence_band_eV": [2.825, 2.771, 2.717]}}, "run_times": ["HSE06 relaxation and search for lower states of the perfect supercell, in the DFT code (144 atoms): 37 s on one H200.", "HSE06 relaxation and search for lower states, in the DFT code, 3 runs (144 atoms): 30 to 53 s each on one H200.", "HSE06 relaxations and searches for lower states under strain of the perfect supercell, in the DFT code, 2 runs (144 atoms): 54 to 107 s each on one H100.", "HSE06 relaxations and searches for lower states under strain of the perfect supercell, in the DFT code (144 atoms): 51 s on one H200.", "HSE06 relaxations and searches for lower states under strain, in the DFT code, 3 runs (144 atoms): 160 to 361 s each on one H200.", "DD-r²SCAN relaxation and search for lower states of the perfect supercell, in the DFT code (144 atoms): 49 s on one H200.", "DD-r²SCAN relaxation and search for lower states, in the DFT code, 3 runs (144 atoms): 37 to 76 s each on one H200.", "r²SCAN relaxation and search for lower states of the perfect supercell, in the DFT code (144 atoms): 147 s on 8 vCPUs (AMD EPYC).", "r²SCAN relaxation and search for lower states, in the DFT code, 3 runs (144 atoms): 270 to 763 s each on 8 vCPUs (AMD EPYC, Intel Xeon)."]}